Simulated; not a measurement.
{"material": "amorphous Ge₁₇Se₈₃", "family": "chalcogenide glasses", "design": {"Ge": 17, "As": 0, "Sb": 0, "Si": 0, "Ga": 0, "chalcogens": {"Se": 100}}, "nominal_atomic_percent": {"Ge": 17, "Se": 83.0}, "method": "One small cell of this glass, which a learned potential quenched from the melt. r²SCAN-D3 in the DFT code relaxed the atoms without spin, in a cell whose volume the potential had set, and HSE06 was run on the result. A gap lies between a cell's highest filled and lowest empty levels at Γ. The gap without tail states leaves about four orbitals per hundred atoms out of each band. The formation energy is from the elements' crystals, with no correction. The quench is many orders of magnitude faster than any real melt's, and the glass has no hydrogen or pores, so a deposited film may be denser or lighter. This composition may crystallise or unmix when it is really melted. In tests r²SCAN-D3 lowered the potential's resting cells by 20 to 75 meV/atom, so the potential's structures are approximate.", "check_against_measurements": "None of these values has been checked against measurements.", "atoms_in_the_cell": {"Ge": 14, "Se": 67}, "shows_crystalline_order": false, "formation_energy_ev_per_atom": -0.065, "r2scan_gap_ev": 1.17, "r2scan_gap_without_tail_states_ev": 1.7, "hse06_gap_ev": 1.777, "hse06_gap_without_tail_states_ev": 2.327, "relaxation": {"converged": true, "steps": 24, "energy_change_ev": -3.65, "largest_force_left_ev_per_angstrom": 0.063}, "structure_from_the_learned_potential": {"cubic_cell_side_angstrom": 13.757, "positions_angstrom": {"Ge": [[2.547, 13.635, 12.618], [4.851, 7.335, 1.765], [2.384, 10.886, 8.598], [10.095, 12.159, 2.934], [11.242, 1.537, 4.566], [11.594, 9.926, 5.241], [1.911, 8.885, 1.084], [11.76, 2.104, 7.87], [0.322, 8.93, 7.606], [8.697, 4.361, 10.679], [9.21, 10.16, 10.916], [3.63, 13.604, 9.209], [7.976, 1.345, 11.361], [8.271, 12.194, 13.464]], "Se": [[11.06, 10.375, 12.414], [12.739, 5.368, 12.278], [7.741, 13.426, 9.61], [6.39, 6.044, 5.904], [2.764, 1.214, 4.294], [2.828, 11.281, 12.338], [11.877, 3.783, 3.932], [9.745, 11.409, 5.145], [10.103, 0.769, 2.64], [9.529, 11.899, 9.257], [4.234, 5.535, 10.689], [7.96, 7.714, 6.419], [0.189, 0.313, 12.67], [0.697, 3.65, 1.166], [13.096, 0.216, 5.23], [6.267, 2.71, 4.871], [11.645, 4.352, 8.673], [3.93, 13.47, 5.677], [3.612, 0.408, 0.934], [9.954, 2.627, 11.743], [6.616, 3.229, 10.763], [11.997, 10.08, 7.583], [10.342, 7.917, 2.472], [7.101, 6.925, 1.095], [1.958, 10.145, 6.389], [8.708, 6.523, 11.763], [3.888, 1.166, 11.146], [0.939, 10.723, 13.656], [6.38, 1.718, 2.731], [4.747, 7.892, 8.071], [5.009, 9.19, 3.223], [12.27, 4.043, 0.393], [9.892, 1.583, 6.506], [3.994, 4.082, 1.201], [7.065, 0.471, 13.38], [9.3, 7.955, 9.97], [13.673, 1.776, 10.843], [3.646, 7.916, 13.578], [11.227, 7.638, 4.638], [13.391, 10.692, 3.86], [4.458, 1.196, 7.431], [0.098, 1.917, 6.713], [7.231, 10.489, 12.146], [1.925, 5.585, 10.282], [4.868, 7.793, 10.411], [12.004, 0.571, 9.689], [1.37, 12.984, 8.895], [1.239, 9.183, 9.781], [12.12, 11.292, 1.955], [6.601, 9.25, 7.562], [12.834, 7.561, 13.151], [10.561, 12.639, 12.923], [6.287, 3.539, 1.261], [1.598, 3.844, 8.664], [7.729, 4.523, 4.709], [2.104, 6.325, 5.856], [9.335, 4.656, 8.403], [4.62, 11.437, 9.158], [2.026, 13.567, 2.553], [2.695, 9.689, 3.197], [3.079, 4.462, 6.93], [8.086, 11.368, 1.912], [0.137, 7.335, 1.484], [0.401, 3.431, 3.503], [8.042, 8.04, 2.945], [3.76, 5.607, 2.997], [0.044, 6.672, 6.935]]}}, "structure_relaxed_by_dft": {"cubic_cell_side_angstrom": 13.757, "positions_angstrom": {"Ge": [[2.677, 13.493, 12.815], [4.634, 7.199, 1.733], [2.344, 11.145, 8.462], [9.965, 12.278, 2.984], [11.396, 1.502, 4.892], [11.427, 9.935, 5.195], [1.715, 8.836, 0.871], [12.045, 2.116, 8.15], [0.404, 8.977, 7.44], [8.607, 4.412, 10.285], [9.195, 10.121, 10.757], [3.72, 0.046, 9.263], [8.085, 1.387, 11.123], [8.368, 12.192, 13.399]], "Se": [[11.128, 10.228, 12.153], [12.979, 4.994, 12.565], [7.803, 13.495, 9.356], [6.014, 5.758, 5.059], [3.114, 1.654, 4.366], [2.782, 11.227, 12.056], [11.475, 3.866, 4.489], [9.556, 11.378, 5.142], [10.124, 0.89, 2.994], [9.54, 11.937, 9.164], [4.947, 5.949, 10.827], [7.378, 6.768, 6.764], [0.423, 0.585, 13.031], [13.736, 2.866, 1.767], [13.465, 0.441, 5.414], [6.964, 2.237, 4.985], [11.814, 4.433, 8.802], [4.383, 0.111, 5.757], [3.669, 13.248, 1.23], [9.96, 2.833, 11.416], [6.575, 3.099, 10.368], [11.893, 9.726, 7.506], [9.779, 8.604, 2.378], [6.875, 6.699, 1.132], [1.845, 10.429, 6.24], [8.409, 6.535, 11.424], [3.986, 1.123, 11.379], [0.867, 10.591, 13.261], [6.327, 1.32, 2.81], [4.401, 8.371, 8.132], [4.7, 9.096, 3.13], [11.999, 3.527, 0.364], [10.181, 1.313, 6.95], [3.896, 3.766, 1.127], [7.454, 0.593, 13.274], [9.305, 7.956, 9.706], [0.129, 1.852, 11.111], [3.473, 7.751, 13.496], [11.088, 7.817, 4.143], [13.163, 11.134, 4.052], [4.901, 1.393, 7.638], [0.238, 2.292, 6.777], [7.289, 10.516, 12.096], [2.653, 5.537, 10.951], [5.003, 8.266, 10.38], [12.227, 0.56, 9.944], [1.477, 13.305, 8.773], [1.238, 9.369, 9.618], [11.956, 11.33, 2.036], [6.356, 8.834, 6.922], [12.328, 7.128, 13.264], [10.665, 12.426, 12.834], [6.137, 3.146, 1.438], [2.136, 4.191, 8.989], [7.774, 4.31, 4.399], [2.431, 6.538, 5.798], [9.625, 4.833, 8.149], [4.614, 11.584, 9.012], [2.117, 0.124, 2.954], [2.343, 9.339, 3.115], [3.43, 4.748, 7.22], [7.961, 11.598, 1.896], [13.549, 7.573, 1.457], [13.623, 4.261, 3.646], [7.758, 7.572, 3.161], [3.487, 5.357, 2.801], [0.264, 6.766, 6.541]]}}, "run_times": ["a learned potential's quench at 0.5 K/ps in LAMMPS, 4 melts to a run, 4 runs (400 atoms): 4,042 to 4,961 s each on 4 vCPUs (AMD EPYC, Intel Xeon).", "a learned potential's quench of 6 small cells in LAMMPS (81 atoms): 242 s on 4 vCPUs (AMD EPYC).", "r²SCAN-D3 relaxation, 6 runs (78 to 82 atoms): 288 to 398 s each on 16 vCPUs (AMD EPYC, Intel Xeon).", "r²SCAN-D3 single point, 6 runs (78 to 82 atoms): 11 to 29 s each on 16 vCPUs (AMD EPYC, Intel Xeon).", "HSE06 single point, 6 runs (78 to 82 atoms): 45 to 91 s each on 16 vCPUs (AMD EPYC, Intel Xeon)."]}